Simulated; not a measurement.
{"title": "Diffusion of P through Mo₃Al, as an interstitial", "series": ["Light impurities in Mo₃Al, between the sites", "P in intermetallic compounds, between the sites"], "method": "Plane-wave PAW DFT in VASP 6.6.1, in a neutral periodic cell of the ideal crystal, of fixed size, with no spin–orbit coupling. The supercells have no spin, though PBEsol tested the guest's main structures for a moment. The learned potentials PET-MAD-S 1.6 and PET-OMat-S 1.0 proposed structures and shaped the optimiser's steps, and give none of the values. r²SCAN relaxed them with quicker settings: a coarse 2×2×2 k-mesh, a smearing of 0.2 eV, a cutoff of 400 eV, and softer PAW datasets, some with fewer semicore shells. Those also gave the guest's force constants, by central differences with the host held still. Its final energies are single points at 500 eV, with the recommended or harder datasets, on a 4×4×4 mesh in the coarse mesh's density (Harris's energy), extrapolated from a smearing of 0.1 eV to none. For those each structure was given any symmetry that it had within 0.1 Å, and stretched to those datasets' lattice, which was relaxed at 800 eV. r²SCAN+rVV10, PBEsol and RPBE gave single points at those structures on the coarse mesh, stretched to each one's own lattice (for r²SCAN+rVV10 only to first order, by the pressure), and take r²SCAN's correction for the mesh and its force constants. Each relaxed its own gases and elements.", "search": "Between them the potentials found 8 forms and tried 85 paths. r²SCAN's runs on those that could matter numbered 9 for single points, 1 for relaxations and 2 for searches for saddles. Each new saddle that converged was followed down to its ends. Twenty random cases were searched again, harder and from another seed but with the same potentials. They gave no path that was over 0.02 eV (1%) lower. The guest may push out a host atom that stays near, but the crystal has no other defect. In a real film, grain boundaries are often much faster than the lattice.", "definitions": "A migration barrier is the highest saddle of the lowest path found on which the guest can travel without end in those directions, over its lowest form. Directions are on the conventional cell's three axes. The diffusivity is a lone interstitial's, from harmonic transition-state theory for each hop found, summed over the crystal's network of them. It counts only the guest's own vibrations, and leaves out the host's, tunnelling, recrossing, expansion, melting and changes of phase. The theory fails where a barrier is under a few kT, and an error of 0.1 eV is 0.75 decades at 400 °C. The activation energy and D₀ are those of the tangent to ln D against 1/kT. The permeability is the interstitials' steady flux times a film's thickness, with 1 bar of each named gas on one side and no guest on the other. It assumes a dilute solution, surfaces in equilibrium with the gases, and that no compound of the guest forms, so under a reactive gas it's only a coefficient, to be scaled down to the guest's real activity. A relaxation volume is the defect's swelling of the crystal at a fixed shape: the rise in the cell's pressure times its volume, over the bulk modulus for an even scaling of the perfect crystal. A free crystal's can differ much where the crystal is anisotropic or its atoms shift under pressure, and a small one even in sign. The strain energy is roughly what the even swelling would release, and hasn't been taken off.", "known_errors": "We found no sound measurement for this sort of guest and host, so these values are unchecked. In tests, a still finer mesh moved barriers by up to 0.04 eV (3%) in eight cases, harder datasets at 600 eV by up to 0.01 eV (1%) in six, and a self-consistent density by as much in five. The fine mesh's own correction can be 0.2 eV (about 10%), so the path that the coarse one chose may not be quite the lowest. The cell's size wasn't tested. Relaxation volumes come from the coarse mesh, and were up to 12% off for five interstitials, and probably about 20% for copper's vacancy, though one doubtful test gave 50%. A hop that seemed to lie well under the highest had only one single point, which can miss its top.", "host": {"name": "Mo₃Al", "structure": "Cr₃Si type (A15)", "space_group": "Pm-3n (223)", "r²SCAN lattice constants, Å": [4.952, 4.952, 4.952], "r²SCAN bulk modulus, under a uniform stretch with no relaxation, GPa": 235, "supercell": "128 sites, about 14 Å or more from their images", "formation energy, eV per atom": {"r²SCAN": -0.26, "r²SCAN+rVV10": -0.25, "PBEsol": -0.24, "RPBE": -0.24}, "r²SCAN mean Bader charges, e": {"Mo": -0.4, "Al": 1.19}}, "traps": "In r²SCAN, the Al vacancy binds this guest by 7.95 eV. In r²SCAN, the Mo vacancy binds this guest by 6.82 eV. That vacancy isn't a plain one: with the guest a host atom takes another element's site. With vacancies in equilibrium, r²SCAN has at most about 10^-31 of the guests as interstitials at 400 °C. So a measured diffusivity would be that much lower, unless the guest moves faster with vacancies, which wasn't calculated. Such traps lower the effective diffusivity, but not the steady permeation by interstitials.", "values": {"migration barrier in all three dimensions, eV": {"static": {"r²SCAN": 0.24, "r²SCAN+rVV10": 0.24, "PBEsol": 0.2, "RPBE": 0.22}, "with zero-point energies": {"r²SCAN": 0.22, "r²SCAN+rVV10": 0.22, "PBEsol": 0.18, "RPBE": 0.2}}, "agreement": "r²SCAN, r²SCAN+rVV10, PBEsol and RPBE put the lowest static barrier from 0.20 to 0.24 eV, a spread of 17% of r²SCAN's value.", "diffusivity": {"log₁₀ D, with D in m²/s": {"100 °C": {"r²SCAN": -10.0, "r²SCAN+rVV10": -10.0, "PBEsol": -9.4, "RPBE": -9.6}, "400 °C": {"r²SCAN": -8.5, "r²SCAN+rVV10": -8.5, "PBEsol": -8.2, "RPBE": -8.3}, "800 °C": {"r²SCAN": -7.9, "r²SCAN+rVV10": -7.9, "PBEsol": -7.7, "RPBE": -7.8}}, "activation energy at 400 °C, eV": {"r²SCAN": 0.24, "r²SCAN+rVV10": 0.24, "PBEsol": 0.19, "RPBE": 0.21}, "log₁₀ D₀ at 400 °C, with D₀ in m²/s": {"r²SCAN": -6.8, "r²SCAN+rVV10": -6.8, "PBEsol": -6.8, "RPBE": -6.8}}, "log₁₀ of the permeability, in atoms m⁻¹ s⁻¹": {"under P₂": {"100 °C": {"r²SCAN": -31.5, "r²SCAN+rVV10": -30.0, "PBEsol": -26.8, "RPBE": -31.3}, "400 °C": {"r²SCAN": -9.6, "r²SCAN+rVV10": -8.8, "PBEsol": -7.0, "RPBE": -9.5}, "800 °C": {"r²SCAN": 0.6, "r²SCAN+rVV10": 1.1, "PBEsol": 2.2, "RPBE": 0.7}}, "under PH₃ and H₂": {"100 °C": {"r²SCAN": -37.9, "r²SCAN+rVV10": -36.4, "PBEsol": -34.5, "RPBE": -35.4}, "400 °C": {"r²SCAN": -10.7, "r²SCAN+rVV10": -9.9, "PBEsol": -8.8, "RPBE": -9.4}, "800 °C": {"r²SCAN": 2.0, "r²SCAN+rVV10": 2.5, "PBEsol": 3.2, "RPBE": 2.8}}}}, "the lowest form, in r²SCAN": {"form": "The guest lies 1.3 Å from the nearest site, which is one of Mo. Site with no atom of its own within 0.7 Å: Mo (1.3 Å from the guest). An atom of Mo (2.1 Å from the guest) lies off the sites, or shares one.", "guest's nearest atoms' distances, Å": {"Mo": [2.13, 2.25, 2.25], "Al": [2.36, 2.36]}, "guest's Bader charge, e": -1.47, "guest's Bader volume, Å³": 16.0, "quanta of the guest's vibrations, meV": [37, 40, 73], "relaxation volume, Å³": 19.5, "strain energy of the fixed cell, eV": 0.14, "atoms around the guest (x y z from it, Å)": "Mo -1.50 -1.50 0.00; Mo 0.43 1.75 -1.33; Mo 1.75 0.43 1.33; Al -0.96 1.70 1.33; Al 1.70 -0.96 -1.33; Mo -0.92 -0.94 2.45; Mo -0.94 -0.92 -2.45; Mo 1.48 -2.14 1.20; Mo -2.14 1.48 -1.20"}, "the highest saddle for travel in all three dimensions, in r²SCAN": {"on a hop in which": "the guest moves 1.85 Å and an atom of Mo moves 1.16 Å", "form": "The guest lies 1.3 Å from the nearest site, which is one of Mo. Site with no atom of its own within 0.7 Å: Mo (1.3 Å from the guest). An atom of Mo (2.1 Å from the guest) lies off the sites, or shares one.", "guest's nearest atoms' distances, Å": {"Mo": [2.11, 2.3, 2.3, 2.68, 2.68, 2.72], "Al": [2.2]}, "guest's Bader charge, e": -1.3, "guest's Bader volume, Å³": 15.2, "quanta of the guest's vibrations across the path, meV": [39, 76], "relaxation volume, Å³": 19.7, "strain energy of the fixed cell, eV": 0.15, "atoms around the guest (x y z from it, Å)": "Mo -2.11 0.00 -0.09; Al 1.53 0.00 -1.58; Mo 1.38 -1.30 1.29; Mo 1.38 1.30 1.29; Mo -0.04 -2.37 -1.27; Mo -0.04 2.37 -1.27; Mo -1.28 0.00 2.40; Mo -1.32 0.00 -2.52; Al -1.31 2.46 1.17; Al -1.31 -2.46 1.17"}, "path": {"about": "These hops can be repeated without end, with any steps between forms that differ by under 0.35 Å, which are taken to have no barrier and aren't listed. Energies here are r²SCAN's with the quicker settings, which can be 0.1 eV or more off, over form A, which is the lowest. A form with no energy wasn't fully relaxed in DFT, and its shape may be a learned potential's.", "forms": {"A": {"energy, eV": 0.0, "form": "The guest lies 1.3 Å from the nearest site, which is one of Mo. Site with no atom of its own within 0.7 Å: Mo (1.3 Å from the guest). An atom of Mo (2.1 Å from the guest) lies off the sites, or shares one.", "guest's nearest atoms' distances, Å": {"Mo": [2.13, 2.25, 2.25], "Al": [2.36, 2.36]}}}, "hops": [{"from": "A", "to": "A", "in which": "the guest moves 0.77 Å, an atom of Mo moves 0.63 Å and an atom of Mo moves 0.63 Å", "top, eV": 0.04}, {"from": "A", "to": "A", "in which": "the guest moves 1.85 Å and an atom of Mo moves 1.16 Å", "top, eV": 0.26}]}, "run_times": ["a perfect crystal, relaxed in r²SCAN in VASP, 4 runs (1 to 8 atoms): 50 to 393 s each on 32 vCPUs (AMD EPYC, Intel Xeon).", "a perfect crystal, relaxed in PBEsol in VASP, 3 runs (1 to 8 atoms): 27 to 182 s each on 32 vCPUs (AMD EPYC).", "a perfect crystal, relaxed in RPBE in VASP, 3 runs (1 to 8 atoms): 27 to 259 s each on 32 vCPUs (AMD EPYC, Intel Xeon).", "a perfect crystal, relaxed in r²SCAN+rVV10 in VASP, 3 runs (1 to 8 atoms): 50 to 359 s each on 32 vCPUs (AMD EPYC, Intel Xeon).", "a reference gas, relaxed in r²SCAN in VASP, with its vibrations, 3 runs (2 to 4 atoms): 186 to 377 s each on 16 vCPUs (AMD EPYC).", "a reference gas, relaxed in PBEsol in VASP, with its vibrations, 3 runs (2 to 4 atoms): 65 to 195 s each on 16 vCPUs (AMD EPYC, Intel Xeon).", "a reference gas, relaxed in RPBE in VASP, with its vibrations, 3 runs (2 to 4 atoms): 90 to 153 s each on 16 vCPUs (AMD EPYC).", "a reference gas, relaxed in r²SCAN+rVV10 in VASP, with its vibrations, 3 runs (2 to 4 atoms): 446 to 859 s each on 16 vCPUs (AMD EPYC).", "single points in r²SCAN and r²SCAN+rVV10 in VASP, with Bader charges by critic2, and r²SCAN's levels on the fine mesh, 4 runs (128 to 129 atoms): 4,855 to 9,749 s each on 32 vCPUs (AMD EPYC, Intel Xeon).", "a PBEsol single point in VASP, on the coarse mesh, 4 runs (128 to 129 atoms): 1,426 to 2,004 s each on 16 vCPUs (AMD EPYC, Intel Xeon).", "a RPBE single point in VASP, on the coarse mesh, 4 runs (128 to 129 atoms): 1,434 to 2,274 s each on 16 vCPUs (AMD EPYC, Intel Xeon).", "a search for forms and paths with the learned potential PET-MAD-S 1.6, which only proposes structures (129 atoms): 2,394 s on 8 vCPUs (AMD EPYC).", "a search for forms and paths with the learned potential PET-OMat-S 1.0, which only proposes structures (129 atoms): 1,457 s on 8 vCPUs (AMD EPYC).", "the choice of the next runs, with any further paths from the learned potential PET-MAD-S 1.6, 4 runs: 2 to 3 s each on 4 vCPUs (AMD EPYC).", "a r²SCAN single point in VASP, to screen a proposed structure, 9 runs (129 atoms): 1,240 to 6,102 s each on 16 vCPUs (AMD EPYC, Intel Xeon).", "a r²SCAN relaxation in VASP, with the guest's force constants (129 atoms): 12,557 s on 32 vCPUs (AMD EPYC).", "a r²SCAN search for a saddle in VASP, with the guest's force constants and a descent to its ends, 2 runs (129 atoms): 18,460 to 34,075 s each on 32 vCPUs (AMD EPYC).", "PBEsol single points in VASP, with and without spin, 2 runs (129 atoms): 3,762 to 3,832 s each on 16 vCPUs (AMD EPYC, Intel Xeon)."]}